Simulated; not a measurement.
{"material": "Pm-3m LaSn₃(111) on R3m InSe(0001)", "family": "metals on semiconductors and insulators", "design": {"substrate": "InSe R3m", "film": "LaSn3", "fit": 1}, "method": "One abrupt interface between two stoichiometric slabs in vacuum, at 0 K, with the film strained to the substrate. Indices are on the axes of each space group's standard setting. Each crystal was relaxed beforehand in r²SCAN+rVV10 in VASP. The learned potential PET-MAD ranked its faces and endings, and with D3 chose the arrangement, and but for magnetic metals and some other magnets set the film's thinning and inner displacements and each slab's far face, which DFT holds as they are. r²SCAN+rVV10 in our DFT code (PAW, 480 eV, dipole correction) relaxed up to 6 Å on each side of the interface, and the same atoms of each slab alone, for up to three pairs of endings. The values are those of the pair with the highest work of separation less the cost of its two cuts, which is the potential's less what the bare slabs gain in DFT. Band edges are those of the unstrained bulk crystals in HSE06, plus any spin–orbit shift from r²SCAN in VASP, lined up by the atoms' potentials in each slab's middle, and followed to the interface along any field there.", "check_against_measurements": {"summary": "The barriers were compared with published measurements on 249 pairs, whatever face was measured and with a pair's two barriers related by its measured gap, and were 0.45 eV off for electrons and 0.53 for holes (root mean square), with the largest misses on wide gaps. Their differences between two substrates under one metal beat predicting none, though for electrons only narrowly without the gaps of over 5 eV, but those between two metals on one substrate didn't: they were 0.44 eV off against 0.38, though 70% of those measured at 0.2 eV or more had the right sign. The works were compared with those of 62 pairs, mostly from liquid drops on ceramics or glass and then raised by 28% (the median by which the solid metals' calculated surface energies exceed their liquids' measured surface tensions), and were 0.76 J/m² too high on average, most of all on nitrides, SiC and diamond, and their differences were worse than predicting none (1.04 against 0.54 J/m²). The dipole is unchecked. Where two metals' barriers were calculated to differ by 0.65 eV or more, the measured difference was typically a third of that, so a ranking of metals is the calculation's, and may not hold in real contacts. The 25 electron barriers that were calculated at 0.6 eV or less, with 1.5 eV or more for holes, were 0.5 eV too low on average. About a fifth of the library was added after this comparison: most of its magnets, ordered alloys and semimetals, every crystal of over 24 atoms, and those with Pr, Nd or a noble gas. Eleven electron barriers with those metals, seven of them Cr's, were then 0.77 eV off, or 0.43 without Cr on BN, which was 2.2 eV too low. Three more were stopped unfinished.", "properties": {"electron barrier": {"bar": "missed, with an error in a change of substrate of 0.63 eV, against a bar of 0.40 and 1.31 for predicting no change", "least_change_taken_as_resolved": "0.65 eV"}, "hole barrier": {"bar": "missed, with an error in a change of substrate of 0.80 eV, against a bar of 0.40 and 1.71 for predicting no change", "least_change_taken_as_resolved": "0.8 eV"}}, "failed": {"a barrier's change between two metals on one substrate": "an error of 0.44 eV, against a bar of 0.40 and 0.38 for predicting no change", "work of separation": "an error in a change of 1.04 J/m², against a bar of 0.45 and 0.54 for predicting no change"}}, "known_limit": "Against measurements of liquid metals on crystals with a gap, this method's works of separation did worse than predicting no change. They are those of ideal, clean faces, and can be many times the measured ones, above all on diamond, SiC and nitrides. Our DFT code often warns that a k-mesh, which is shifted off Γ, lacks the crystal's symmetry. For 107 bulk crystals with that warning, the HSE06 gaps were within 0.1 eV of VASP's. Its effect on the slabs is untested.", "warnings": ["Nothing tests how far the two crystals would react in time, or whether this interface could be grown. Other faces, endings or oxygen contents can give very different values."], "caution": "Some of these results are doubtful; see the notes after them.", "substrate": {"formula": "InSe", "space_group": "R3m", "lattice_lengths_A": [4.022, 4.022, 25.297], "face": "(0001)", "cells_in_the_ending": 1, "outer_planes_before_relaxing": "Se, In at 1.3 Å", "on_the_relaxed_bare_face": "each element's outermost atom lies at a depth of 0.0 Å for Se and 1.3 Å for In", "hse06_gap_eV": 1.12, "r2scan_rvv10_gap_without_spin_orbit_coupling_eV": 0.8, "spin_orbit_coupling_included": true, "bare_ionisation_energy_eV": 5.68, "bare_electron_affinity_eV": 4.55}, "film": {"formula": "LaSn3", "space_group": "Pm-3m", "lattice_lengths_A": [4.781, 4.781, 4.781], "face": "(111)", "cells_in_the_ending": 1, "outer_planes_before_relaxing": "LaSn₃, LaSn₃ at 2.8 Å", "on_the_relaxed_bare_face": "each element's outermost atom lies at a depth of 0.0 Å for Sn and 0.2 Å for La", "note": "The lattice lengths are the unstrained crystal's, and the bare levels the strained film's.", "bare_work_function_eV": 3.67}, "fit": "1 cell of LaSn₃(111) on 3 of InSe(0001), with [1-10] along [10-10], in 42.0 Å² and 56 atoms; the film is strained by +3.0% and +3.0% in the plane and −2.2% along its normal", "values": {"electron_barrier_eV": -0.34, "hole_barrier_eV": 1.47, "work_of_separation_J_per_m2": 0.46, "shortest_distance_across_A": 3.22, "interface_dipole_eV": -0.54}, "standard_errors": {"electron_barrier_eV": 0.34, "hole_barrier_eV": 0.34, "interface_dipole_eV": 0.34}, "definitions": {"electron_barrier_eV": "The substrate's conduction edge less the Fermi level.", "hole_barrier_eV": "The Fermi level less the substrate's valence edge.", "work_of_separation_J_per_m2": "The energy to part the interface into two relaxed slabs, with the film still strained.", "shortest_distance_across_A": "The shortest distance between an atom of the substrate and one of the film.", "interface_dipole_eV": "How far joining raises the film's levels against the substrate's, from where a common vacuum level puts them.", "standard_errors": "Rough allowances for tied endings, a field in a slab, charge in r²SCAN's bands or a semimetal's gap on the k-mesh. They aren't statistical, and leave out the method's own error."}, "search": ["the learned potential PET-MAD, with D3's dispersion, relaxed 32 placings, and has a work of separation of 0.51 J/m² for this one", "InSe ends, before relaxing and in one cell of its face, in Se, In at 1.3 Å", "LaSn₃ ends, before relaxing and in one cell of its face, in LaSn₃, LaSn₃ at 2.8 Å"], "other_endings": [], "bonding": "shortest distance across 3.22 Å (La–Se, the film's atom first); contacts within 1.17 times their covalent radii and 0.7 Å of both atoms' shortest: La–Se 2.4 per nm² at 3.22 Å", "structure": {"cell_A": [[0.0, 6.966, 0.0], [-6.033, -3.483, 0.0], [0.0, 0.0, 50.4]], "symbols": "Se In In Se Se In In Se Se In In Se Se In In Se Se In In Se Se In In Se Se In In Se Se In In Se Se In In Se La Sn Sn Sn La Sn Sn Sn La Sn Sn Sn La Sn Sn Sn La Sn Sn Sn", "substrate_atoms": 36, "positions_from_the_learned_potential_A": [[-2.01, 3.49, 7.17], [-4.02, 2.33, 8.45], [-4.02, 2.32, 11.24], [-0.0, 0.0, 12.51], [-4.02, 2.32, 15.62], [-2.01, 1.16, 16.89], [-2.01, 1.16, 19.67], [-4.02, 2.32, 20.94], [-2.01, 1.16, 24.05], [-4.03, -0.0, 25.3], [-6.0, 3.5, 28.1], [-2.0, 1.15, 29.37], [-4.02, 0.01, 7.17], [-6.03, -1.15, 8.45], [-0.0, 2.32, 11.24], [-2.01, 3.48, 12.51], [-0.0, 2.32, 15.62], [-4.02, -2.32, 16.89], [-4.02, -2.32, 19.67], [0.0, 2.32, 20.94], [-4.02, -2.32, 24.05], [-6.03, 3.48, 25.3], [-2.03, 3.48, 28.1], [-4.01, 4.63, 29.46], [-6.03, -3.48, 7.17], [-2.01, -1.15, 8.45], [-2.01, -1.16, 11.24], [-4.02, 0.0, 12.51], [-2.01, -1.16, 15.62], [-6.03, 1.16, 16.89], [0.0, 4.64, 19.67], [-2.01, -1.16, 20.94], [-0.0, 4.64, 24.05], [-2.01, 3.49, 25.3], [-3.99, -0.05, 28.1], [-6.02, 1.15, 29.4], [-4.02, 4.63, 43.04], [-1.13, -0.38, 43.22], [-1.12, 2.68, 43.22], [-3.77, 1.15, 43.23], [-6.03, 1.14, 40.49], [-2.97, 2.8, 40.56], [-2.96, -0.51, 40.56], [-0.1, 1.14, 40.56], [-2.01, 1.14, 37.85], [-5.02, -0.6, 37.85], [-5.02, 2.88, 37.85], [-2.01, 4.62, 37.85], [-4.02, 4.62, 35.21], [-1.03, -0.56, 35.17], [-1.02, 2.85, 35.18], [-3.98, 1.14, 35.17], [-0.01, 4.62, 32.58], [-2.9, 2.67, 32.55], [-2.9, -0.4, 32.55], [-0.24, 1.14, 32.54]], "relaxed_positions_A": [[-2.01, 3.49, 7.17], [-4.02, 2.33, 8.45], [-4.02, 2.32, 11.24], [0.0, 0.0, 12.51], [-4.02, 2.32, 15.62], [-2.01, 1.16, 16.89], [-2.01, 1.16, 19.67], [-4.02, 2.32, 20.94], [-2.01, 1.16, 24.05], [-4.03, -0.0, 25.31], [-6.0, 3.5, 28.1], [-2.01, 1.15, 29.36], [-4.02, 0.01, 7.17], [-6.03, -1.15, 8.45], [0.0, 2.32, 11.24], [-2.01, 3.48, 12.51], [0.0, 2.32, 15.62], [-4.02, -2.32, 16.89], [-4.02, -2.32, 19.67], [0.0, 2.32, 20.94], [-4.02, -2.32, 24.05], [-6.03, 3.48, 25.31], [-2.05, 3.48, 28.1], [-4.02, 4.63, 29.45], [-6.03, -3.48, 7.17], [-2.01, -1.15, 8.45], [-2.01, -1.16, 11.24], [-4.02, 0.0, 12.51], [-2.01, -1.16, 15.62], [-6.03, 1.16, 16.89], [0.0, 4.64, 19.67], [-2.01, -1.16, 20.94], [0.0, 4.64, 24.05], [-2.01, 3.49, 25.31], [-4.01, -0.05, 28.1], [-6.03, 1.15, 29.39], [-4.02, 4.64, 43.09], [-1.13, -0.37, 43.28], [-1.12, 2.69, 43.27], [-3.77, 1.16, 43.28], [-6.03, 1.15, 40.55], [-2.97, 2.81, 40.61], [-2.96, -0.5, 40.61], [-0.1, 1.15, 40.61], [-2.01, 1.15, 37.91], [-5.02, -0.59, 37.91], [-5.02, 2.89, 37.91], [-2.01, 4.63, 37.91], [-4.02, 4.63, 35.21], [-1.02, -0.57, 35.18], [-1.01, 2.88, 35.2], [-3.99, 1.15, 35.18], [-0.01, 4.61, 32.61], [-2.91, 2.66, 32.54], [-2.89, -0.38, 32.54], [-0.25, 1.13, 32.54]], "largest_force_eV_per_A": 0.044}, "notes_on_the_results": {"warnings": ["The Fermi level has reached r²SCAN's own conduction band, whose carriers hold it back, so the barriers are less sure. The edges are read just behind the relaxed atoms.", "A negative barrier's size isn't reliable, since the edges were corrected after the charge had settled, and the k-mesh misses the band's extremum. It means that there is little or no barrier, and that the other is about the gap."]}, "run_times": ["structure search with the learned potential PET-MAD and D3 (56 atoms): 132 s on 16 vCPUs (Intel Xeon).", "r²SCAN+rVV10 potentials and edges of a bulk crystal in our DFT code (4 atoms): 8 s on 16 vCPUs (Intel Xeon).", "HSE06 band edges of a bulk crystal in our DFT code (4 atoms): 13 s on 16 vCPUs (AMD EPYC).", "r²SCAN+rVV10 relaxation of a slab in our DFT code, 3 runs (20 to 56 atoms): 28 to 144 s each on 16 vCPUs (AMD EPYC).", "r²SCAN+rVV10 single point of a slab in our DFT code, 3 runs (20 to 56 atoms): 20 to 139 s each on 16 vCPUs (AMD EPYC)."]}